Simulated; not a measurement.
{"formula": "Ba2RuOF6", "space_group": "Cc", "property": "infrared spectrum", "method": {"name": "r²SCAN, from the harmonic vibrations at Γ and the Born charges", "program": "dft", "known_error": "In our tests of r²SCAN on 200 measured infrared and Raman lines of 41 crystals, half of the frequencies were within 1.6% and nine in ten within 7%, soft ones worst, but no intensity was compared with a measurement."}, "notes": ["By symmetry, the optical modes are 28A′ + 29A″, seen in both Raman and infrared spectra.", "Only a few kinds of bond are examined in naming a mode's motion, so it may also stretch others.", "The lines are at their harmonic, transverse frequencies. Stability away from Γ wasn't calculated. Intensities are areas, averaged over directions and for a mole of the formula as it's written. A relative one has the largest as 100. Brackets give the direction of the field that is absorbed. Only the main shares of the kinetic energy are given."], "caution": "Some of these results are doubtful; see the notes after them.", "values": {"infrared_active_lines": 57, "strongest_line_cm-1": null}, "structure": {"cell": {"a": 11.495, "b": 9.312, "c": 7.135, "beta": 125.66}, "sites": [["Ba", "4a", 0, 0.1204, 0], ["Ba", "4a", 0.2012, 0.3312, 0.6565], ["Ru", "4a", 0.3725, 0.0027, 0.5367], ["O", "4a", 0.3669, 0.0388, 0.7821], ["F", "4a", -0.0027, 0.1537, 0.3674], ["F", "4a", 0.0634, 0.4072, 0.1817], ["F", "4a", 0.1783, 0.09, 0.8711], ["F", "4a", 0.2769, 0.1924, 0.3923], ["F", "4a", 0.3175, 0.4612, 0.0513], ["F", "4a", 0.4708, 0.1799, 0.1883]], "relaxed_in": "r²SCAN", "starting_structure": "a guess, made by putting other elements into another crystal's structure, and relaxing or resizing it with learned potentials"}, "ground_state": {"method": "r²SCAN", "program": "dft", "energy_above_hull_meV_per_atom": 6, "magnetic_order": "none"}, "notes_on_the_results": {"notes": ["In r²SCAN the least direct gap is only 0.18 eV, under our limit of 0.3 eV, below which the response to a field may not be converged. So the spectrum's numbers are only as calculated, and none but the number of lines counts as a value.", "The Born charges, as means over directions and each element's atoms, are 2.71 for Ba, 3.55 for Ru, −1.71 for O and −1.21 for F. A line's dipole needn't follow from the mean Born charges, since their principal values run from 2.50 to 5.03 for Ru, from −3.70 to −0.55 for O and from −4.47 to 1.29 for F.", "The remaining notes are on the crystal's structure and ground state.", "In r²SCAN, a gap as narrow as this crystal's is often half the real one, or less."]}, "run_times": {"this_property": ["r²SCAN DFPT Γ-point phonons, permittivity and Born charges with their ground state (20 atoms, 120 k-points, 800-point k-mesh for the field's response in a reduced basis): 82 min on 32 vCPUs (Intel Xeon).", "r²SCAN DFPT permittivity and Born charges with their ground state (20 atoms, 540 k-points, 2,900-point k-mesh for the density and further k-points of its own for the field's response): 66 min on 32 vCPUs (Intel Xeon).", "Together these used 79 vCPU-hours."]}}